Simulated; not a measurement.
{"series": "Competing phases: a (100) superlattice of rutile TiO₂ and another oxide, with 3 and 3 planes of cations in turn, stress-free", "what_changes": "that oxide", "about": "These values are gathered from the members' own records, and the series may have further members that aren't given here. A pair of members is compared in the methods that have both. The methods disagree on it if two put it in opposite orders, each by more than any stated margin, and it's otherwise too close to tell if one is within that margin. Signs are counted likewise. A percentage is null where the mean size is within the margin. Agreement between methods doesn't show that they're right.", "quantities": [{"quantity": "its energy over the compounds into which it could split, in meV per formula unit", "methods_and_checks": ["DFT in VASP at 0 K, in small ordered cells, from structures that the learned potential PET-MAD proposed. Each functional has its own relaxations, but for HSE06, which is on the r²SCAN+rVV10 structures. For such cells it has no check against measurements."], "members": [{"member": "GeO₂", "r²SCAN+rVV10": 13.6, "PBEsol": 4.8, "LDA": 5.3, "HSE06": 17.9}, {"member": "SnO₂", "r²SCAN+rVV10": 67.8, "PBEsol": 69.8, "LDA": 78.1, "HSE06": 67.0}], "agreement": {"margin": 1.5, "all methods": {"on_each_member's_sign": {"agree": 2, "disagree": 0}, "on_each_pair's_order": {"agree": 1, "disagree": 0}}, "PBEsol against r²SCAN+rVV10": {"on_each_member's_sign": {"agree": 2, "disagree": 0}, "on_each_pair's_order": {"agree": 1, "disagree": 0}, "mean_difference": -3.4, "mean_absolute_difference_as_percent_of_the_mean_size": 13.3, "mean_absolute_difference_in_changes_between_members_as_percent_of_their_mean_size": 19.9}, "LDA against r²SCAN+rVV10": {"on_each_member's_sign": {"agree": 2, "disagree": 0}, "on_each_pair's_order": {"agree": 1, "disagree": 0}, "mean_difference": 1.0, "mean_absolute_difference_as_percent_of_the_mean_size": 22.9, "mean_absolute_difference_in_changes_between_members_as_percent_of_their_mean_size": 34.3}, "HSE06 against r²SCAN+rVV10": {"on_each_member's_sign": {"agree": 2, "disagree": 0}, "on_each_pair's_order": {"agree": 1, "disagree": 0}, "mean_difference": 1.75, "mean_absolute_difference_as_percent_of_the_mean_size": 6.3, "mean_absolute_difference_in_changes_between_members_as_percent_of_their_mean_size": 9.4}}}]}